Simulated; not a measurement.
{"formula": "Ba10Bi7Sb3O30", "space_group": "P-1", "property": "Bader charges", "method": {"name": "r²SCAN, with Bader's analysis of the density", "program": "our DFT code", "known_error": "In our tests on over 100 crystals, our DFT code's and VASP's mean charges of an element differed by 0.01 e in the median, and by about 0.3 e at most, in perchlorates, where our DFT code's match a calculation with all the electrons."}, "notes": ["Sites are numbered by element in the order of the structure's list, and are given only where an element's atoms differ by 0.05 e or more.", "A Bader charge is not an oxidation state: in a salt it's usually smaller, and in an alloy it also counts how the atoms share the space.", "Our own script averages the atoms' charges, and gives any maximum of the density on a bond between two like atoms of a non-metal or metalloid to those atoms.", "The values leave out spin–orbit coupling."], "values": {"mean_charges_e": {"Ba": 1.6, "Bi": 2.15, "Sb": 2.99, "O": -1.33}, "charges_of_unlike_sites_e": {"Bi1": 2.01, "Bi2": 2.0, "Bi3": 1.99, "Bi4": 2.52, "O1": -1.36, "O2": -1.36, "O3": -1.36, "O4": -1.36, "O5": -1.29, "O6": -1.28, "O7": -1.36, "O8": -1.29, "O9": -1.37, "O10": -1.36, "O11": -1.28, "O12": -1.28, "O13": -1.36, "O14": -1.36, "O15": -1.29}, "mean_basin_volumes_Å3": {"Ba": 23.6, "Bi": 15.2, "Sb": 9.1, "O": 14.4}}, "structure": {"cell": {"a": 6.1, "b": 10.535, "c": 13.719, "alpha": 74.85, "beta": 76.59, "gamma": 73.22}, "sites": [["Ba", "2i", 0.0001, 0.25, 0.7437], ["Ba", "2i", 0.204, 0.1497, 0.4513], ["Ba", "2i", 0.2004, 0.6545, 0.945], ["Ba", "2i", 0.3946, 0.0508, 0.1533], ["Ba", "2i", 0.4054, 0.553, 0.6477], ["Bi", "1a", 0, 0, 0], ["Bi", "2i", 0.1951, 0.3995, 0.2023], ["Bi", "2i", 0.3973, 0.8006, 0.4022], ["Bi", "2i", 0.399, 0.3007, 0.8996], ["Sb", "1g", 0, 0.5, 0.5], ["Sb", "2i", 0.1989, 0.9017, 0.6993], ["O", "2i", -0.0101, 0.7774, 0.7216], ["O", "2i", 0.0548, 0.9415, 0.352], ["O", "2i", 0.0799, 0.9306, 0.8433], ["O", "2i", 0.118, 0.4745, 0.3561], ["O", "2i", 0.1486, 0.4739, 0.8412], ["O", "2i", 0.1622, 0.1796, 0.9225], ["O", "2i", 0.1994, 0.6306, 0.4775], ["O", "2i", 0.2741, 0.3312, 0.0514], ["O", "2i", 0.2601, 0.3455, 0.548], ["O", "2i", 0.3183, 0.8732, 0.5558], ["O", "2i", 0.3493, 0.8711, 0.043], ["O", "2i", 0.3711, 0.5729, 0.1238], ["O", "2i", 0.4032, 0.03, 0.6754], ["O", "2i", 0.4523, 0.7458, 0.7496], ["O", "2i", 0.4759, 0.7319, 0.2515]], "relaxed_in": "r²SCAN", "starting_structure": "a guess, made by putting other elements into another crystal's structure, and relaxing or resizing it with learned potentials"}, "ground_state": {"method": "r²SCAN", "program": "our DFT code", "energy_above_hull_meV_per_atom": 2, "magnetic_order": "none"}, "notes_on_the_results": {"notes": ["The remaining notes are on the crystal's structure and ground state.", "At its size, the gap in r²SCAN is typically 20 to 40% too narrow, by our tests, and can be under half the real one."]}, "run_times": {"this_property": ["Our DFT code, r²SCAN single point with Bader charges (50 atoms, 60 k-points): 69 s on 16 vCPUs (Intel Xeon)."]}}